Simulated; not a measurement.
{"material": "R-3c Ni₃C(01-12) on Pnna BiNbO₄(110)", "family": "metals on semiconductors and insulators", "design": {"substrate": "BiNbO4", "film": "Ni3C", "fit": 1}, "method": "One abrupt interface between two stoichiometric slabs in vacuum, at 0 K, with the film strained to the substrate. Indices are on the axes of each space group's standard setting. Each crystal was relaxed beforehand in r²SCAN+rVV10 in VASP. The learned potential PET-MAD ranked its faces and endings, and with D3 chose the arrangement, and but for magnetic metals and some other magnets set the film's thinning and inner displacements and each slab's far face, which DFT holds as they are. r²SCAN+rVV10 in our DFT code (PAW, 480 eV, dipole correction) relaxed up to 6 Å on each side of the interface, and the same atoms of each slab alone, for up to three pairs of endings. The values are those of the pair with the highest work of separation less the cost of its two cuts, which is the potential's less what the bare slabs gain in DFT. Band edges are those of the unstrained bulk crystals in HSE06, plus any spin–orbit shift from r²SCAN in VASP, lined up by the atoms' potentials in each slab's middle, and followed to the interface along any field there.", "check_against_measurements": {"summary": "The barriers were compared with published measurements on 249 pairs, whatever face was measured and with a pair's two barriers related by its measured gap, and were 0.45 eV off for electrons and 0.53 for holes (root mean square), with the largest misses on wide gaps. Their differences between two substrates under one metal beat predicting none, though for electrons only narrowly without the gaps of over 5 eV, but those between two metals on one substrate didn't: they were 0.44 eV off against 0.38, though 70% of those measured at 0.2 eV or more had the right sign. The works were compared with those of 62 pairs, mostly from liquid drops on ceramics or glass and then raised by 28% (the median by which the solid metals' calculated surface energies exceed their liquids' measured surface tensions), and were 0.76 J/m² too high on average, most of all on nitrides, SiC and diamond, and their differences were worse than predicting none (1.04 against 0.54 J/m²). The dipole is unchecked. Where two metals' barriers were calculated to differ by 0.65 eV or more, the measured difference was typically a third of that, so a ranking of metals is the calculation's, and may not hold in real contacts. The 25 electron barriers that were calculated at 0.6 eV or less, with 1.5 eV or more for holes, were 0.5 eV too low on average. About a fifth of the library was added after this comparison: most of its magnets, ordered alloys and semimetals, every crystal of over 24 atoms, and those with Pr, Nd or a noble gas. Eleven electron barriers with those metals, seven of them Cr's, were then 0.77 eV off, or 0.43 without Cr on BN, which was 2.2 eV too low. Three more were stopped unfinished.", "properties": {"electron barrier": {"bar": "missed, with an error in a change of substrate of 0.63 eV, against a bar of 0.40 and 1.31 for predicting no change", "least_change_taken_as_resolved": "0.65 eV"}, "hole barrier": {"bar": "missed, with an error in a change of substrate of 0.80 eV, against a bar of 0.40 and 1.71 for predicting no change", "least_change_taken_as_resolved": "0.8 eV"}}, "failed": {"a barrier's change between two metals on one substrate": "an error of 0.44 eV, against a bar of 0.40 and 0.38 for predicting no change", "work of separation": "an error in a change of 1.04 J/m², against a bar of 0.45 and 0.54 for predicting no change"}}, "warnings": ["Nothing tests how far the two crystals would react in time, or whether this interface could be grown. Other faces, endings or oxygen contents can give very different values."], "caution": "Some of these results are doubtful; see the notes after them.", "substrate": {"formula": "BiNbO4", "space_group": "Pnna", "lattice_lengths_A": [5.681, 11.672, 4.98], "face": "(110)", "cells_in_the_ending": 1, "outer_planes_before_relaxing": "O, O at 0.3 Å, Nb at 0.8 Å, O₂ at 1.2 Å (the cut goes through a plane of NbO₂, and leaves it partly filled, with O)", "on_the_relaxed_bare_face": "each element's outermost atom lies at a depth of 0.0 Å for O, 1.1 Å for Nb and 1.5 Å for Bi", "hse06_gap_eV": 4.14, "r2scan_rvv10_gap_without_spin_orbit_coupling_eV": 3.42, "spin_orbit_coupling_included": true, "bare_ionisation_energy_eV": 7.91, "bare_electron_affinity_eV": 3.76}, "film": {"formula": "Ni3C", "space_group": "R-3c", "lattice_lengths_A": [4.548, 4.548, 12.779], "face": "(01-12)", "cells_in_the_ending": 1, "outer_planes_before_relaxing": "Ni₂, Ni₂ at 1.1 Å, C₂ at 1.7 Å, Ni₂ at 2.3 Å", "on_the_relaxed_bare_face": "each element's outermost atom lies at a depth of 0.0 Å for Ni and 1.4 Å for C", "note": "The lattice lengths are the unstrained crystal's, and the bare levels the strained film's.", "bare_work_function_eV": 5.02}, "fit": "3 cells of Ni₃C(01-12) on 1 of BiNbO₄(110), with [01-1-1] along [001], in 64.6 Å² and 192 atoms; the film is strained by −0.5% and −4.9% in the plane and +2.9% along its normal", "values": {"electron_barrier_eV": 1.24, "hole_barrier_eV": 2.91, "work_of_separation_J_per_m2": 1.68, "shortest_distance_across_A": 1.88, "interface_dipole_eV": 0.02}, "standard_errors": {"work_of_separation_J_per_m2": 0.05, "electron_barrier_eV": 0.11, "hole_barrier_eV": 0.11, "interface_dipole_eV": 0.32, "shortest_distance_across_A": 0.02}, "definitions": {"electron_barrier_eV": "The substrate's conduction edge less the Fermi level.", "hole_barrier_eV": "The Fermi level less the substrate's valence edge.", "work_of_separation_J_per_m2": "The energy to part the interface into two relaxed slabs, with the film still strained.", "shortest_distance_across_A": "The shortest distance between an atom of the substrate and one of the film.", "interface_dipole_eV": "How far joining raises the film's levels against the substrate's, from where a common vacuum level puts them.", "standard_errors": "Rough allowances for tied endings, a field in a slab, charge in r²SCAN's bands or a semimetal's gap on the k-mesh. They aren't statistical, and leave out the method's own error."}, "search": ["the learned potential PET-MAD, with D3's dispersion, relaxed 64 placings of 4 pairs of endings, and has a work of separation of 1.84 J/m² for this one", "BiNbO₄ ends, before relaxing and in one cell of its face, in O, O at 0.3 Å, Nb at 0.8 Å, O₂ at 1.2 Å (the cut goes through a plane of NbO₂, and leaves it partly filled, with O)", "Ni₃C ends, before relaxing and in one cell of its face, in Ni₂, Ni₂ at 1.1 Å, C₂ at 1.7 Å, Ni₂ at 2.3 Å"], "other_endings": ["in the same DFT with BiNbO₄ ending in O, O at 0.6 Å, O at 0.9 Å, Nb at 1.4 Å (the cut goes through a plane of O₂, and leaves it partly filled, with O), which ranks 0.06 J/m² behind: electron barrier 1.02 eV, hole barrier 3.13 eV, dipole +0.66 eV and work of separation 1.57 J/m², with a bare ionisation energy of 7.48 eV for BiNbO₄ and Ni–O nearest across (its joined cell's furthest atom, of Bi, moved 2.11 Å; less sure, for a rearranged joined cell and the start of a reaction or of mixing)", "in the same DFT with BiNbO₄ ending in O, O at 0.6 Å, O at 0.9 Å, Nb at 1.4 Å (the cut goes through a plane of O₂, and leaves it partly filled, with O) and Ni₃C ending in Ni₂, C₂ at 0.6 Å, Ni₂ at 1.2 Å, Ni₂ at 2.3 Å, which ranks 0.71 J/m² behind: electron barrier 1.00 eV, hole barrier 3.14 eV, dipole +0.46 eV and work of separation 0.92 J/m², with a bare ionisation energy of 7.48 eV for BiNbO₄, a bare work function of 4.81 eV for Ni₃C and Ni–O nearest across (its joined cell's furthest atom, of Bi, moved 0.71 Å)", "another pair of endings ties with the first, in this ranking or in the potential's alone, so its values could have come first"], "bonding": "shortest distance across 1.88 Å (Ni–O, the film's atom first); contacts within 1.17 times their covalent radii and 0.7 Å of both atoms' shortest: Ni–O 12.4 per nm² at 1.88–2.05 Å, Ni–Bi 3.1 per nm² at 2.70–2.80 Å", "structure": {"cell_A": [[4.98, 0.0, 0.0], [0.0, 12.981, 0.0], [0.0, 0.0, 48.0]], "symbols": "O O Nb O O Bi Bi O O Nb O O O O Nb O O Bi Bi O O Nb O O O O Nb O O Bi Bi O O Nb O O O O Nb O O Bi Bi O O Nb O O O O Nb O O Bi Bi O O Nb O O O O Nb O O Bi Bi O O Nb O O O O Nb O O Bi Bi O O Nb O O O O Nb O O Bi Bi O O Nb O O Ni Ni C C Ni Ni Ni Ni Ni Ni C C Ni Ni Ni Ni Ni Ni C C Ni Ni Ni Ni Ni Ni C C Ni Ni Ni Ni Ni Ni C C Ni Ni Ni Ni Ni Ni C C Ni Ni Ni Ni Ni Ni C C Ni Ni Ni Ni Ni Ni C C Ni Ni Ni Ni Ni Ni C C Ni Ni Ni Ni Ni Ni C C Ni Ni Ni Ni Ni Ni C C Ni Ni Ni Ni Ni Ni C C Ni Ni Ni Ni", "substrate_atoms": 96, "positions_from_the_learned_potential_A": [[2.7, 7.81, 6.89], [1.85, 5.0, 7.08], [1.76, 6.74, 7.9], [4.89, 0.91, 8.68], [0.61, 11.08, 8.26], [4.02, 9.76, 8.65], [1.32, 3.37, 8.3], [0.52, 7.92, 8.8], [0.31, 5.02, 9.21], [0.98, 12.61, 9.37], [2.84, 6.51, 9.43], [2.35, 0.94, 9.51], [2.9, 3.64, 9.67], [2.86, 11.16, 10.02], [3.86, 5.18, 10.42], [0.18, 12.51, 11.04], [4.7, 9.6, 10.74], [1.15, 8.13, 11.13], [3.66, 1.55, 10.97], [4.57, 6.67, 11.48], [4.83, 3.9, 11.61], [3.67, 11.02, 11.85], [2.43, 5.12, 11.99], [2.91, 12.76, 12.29], [2.01, 2.26, 12.36], [2.46, 9.81, 12.59], [1.24, 3.97, 12.87], [0.02, 11.03, 13.22], [0.42, 8.29, 13.29], [3.86, 6.84, 13.64], [1.37, 0.35, 13.64], [0.42, 5.38, 13.99], [0.02, 2.64, 14.07], [1.24, 9.71, 14.41], [2.47, 3.84, 14.65], [2.07, 11.46, 14.83], [2.91, 0.97, 15.0], [2.51, 8.59, 15.18], [3.73, 2.72, 15.42], [4.96, 9.79, 15.77], [4.56, 7.05, 15.84], [1.12, 5.59, 16.19], [3.61, 12.08, 16.19], [4.56, 4.14, 16.54], [4.96, 1.4, 16.62], [3.73, 8.46, 16.97], [2.51, 2.6, 17.21], [2.91, 10.22, 17.39], [2.07, 12.71, 17.55], [2.47, 7.34, 17.74], [1.24, 1.48, 17.98], [0.02, 8.55, 18.32], [0.42, 5.8, 18.4], [3.86, 4.35, 18.75], [1.37, 10.84, 18.75], [0.42, 2.9, 19.1], [0.02, 0.15, 19.17], [1.24, 7.22, 19.52], [2.47, 1.36, 19.76], [2.07, 8.98, 19.94], [2.91, 11.46, 20.11], [2.51, 6.1, 20.29], [3.73, 0.24, 20.53], [4.96, 7.3, 20.88], [4.56, 4.56, 20.95], [1.12, 3.11, 21.3], [3.61, 9.6, 21.3], [4.56, 1.65, 21.65], [4.96, 11.89, 21.73], [3.71, 6.0, 22.02], [2.51, 0.11, 22.33], [2.94, 7.76, 22.57], [2.11, 10.24, 22.73], [2.5, 4.87, 22.87], [1.27, 11.96, 23.08], [0.06, 6.08, 23.36], [0.41, 3.36, 23.43], [3.89, 1.9, 23.77], [1.5, 8.36, 24.08], [0.36, 0.4, 24.18], [4.92, 10.68, 24.37], [1.19, 4.95, 24.52], [2.29, 11.88, 25.0], [2.06, 6.47, 25.07], [2.78, 9.2, 25.54], [2.39, 3.53, 25.32], [3.74, 10.82, 25.73], [4.88, 4.85, 25.94], [4.69, 2.21, 25.96], [1.0, 0.48, 26.31], [4.54, 7.31, 27.39], [4.13, 12.54, 26.81], [4.81, 10.0, 27.25], [3.6, 3.62, 26.73], [2.46, 4.99, 27.56], [2.91, 2.16, 27.93], [3.64, 8.09, 41.11], [1.15, 7.22, 41.11], [2.8, 6.53, 40.76], [0.31, 4.46, 40.76], [1.89, 5.1, 40.11], [4.38, 5.89, 40.11], [0.08, 8.02, 38.97], [2.57, 7.3, 38.98], [0.76, 5.9, 37.89], [3.25, 5.09, 37.89], [4.85, 4.42, 37.27], [2.36, 6.58, 37.27], [3.96, 7.26, 36.65], [1.47, 8.06, 36.65], [2.15, 5.84, 35.56], [4.65, 5.16, 35.56], [2.83, 8.05, 34.46], [0.33, 7.27, 34.46], [1.94, 6.58, 33.84], [4.43, 4.42, 33.85], [1.04, 5.11, 33.23], [3.54, 5.9, 33.24], [4.21, 8.01, 32.13], [1.73, 7.33, 32.13], [4.91, 5.9, 31.05], [2.43, 5.12, 31.09], [4.03, 4.38, 30.48], [1.52, 6.58, 30.41], [3.11, 7.3, 29.81], [0.61, 8.07, 29.78], [1.32, 5.84, 28.75], [3.79, 5.17, 28.84], [3.64, 12.42, 41.11], [1.15, 11.55, 41.11], [2.8, 10.86, 40.76], [0.31, 8.79, 40.76], [1.89, 9.43, 40.11], [4.38, 10.22, 40.11], [0.08, 12.34, 38.97], [2.57, 11.63, 38.98], [0.76, 10.22, 37.89], [3.25, 9.42, 37.89], [4.85, 8.74, 37.27], [2.36, 10.9, 37.27], [3.96, 11.59, 36.65], [1.47, 12.38, 36.65], [2.15, 10.17, 35.56], [4.65, 9.48, 35.56], [2.83, 12.38, 34.46], [0.33, 11.59, 34.46], [1.93, 10.92, 33.83], [4.43, 8.75, 33.84], [1.05, 9.43, 33.23], [3.53, 10.23, 33.23], [4.21, 12.34, 32.11], [1.72, 11.63, 32.1], [4.9, 10.24, 31.07], [2.39, 9.43, 31.01], [4.0, 8.79, 30.41], [1.48, 10.86, 30.29], [3.1, 11.57, 29.83], [0.64, 12.41, 29.83], [1.19, 10.23, 28.61], [3.71, 9.5, 28.73], [3.64, 3.76, 41.11], [1.15, 2.9, 41.11], [2.8, 2.2, 40.76], [0.31, 0.13, 40.76], [1.89, 0.77, 40.11], [4.38, 1.56, 40.11], [0.08, 3.69, 38.97], [2.57, 2.97, 38.98], [0.76, 1.57, 37.89], [3.25, 0.77, 37.89], [4.85, 0.09, 37.27], [2.36, 2.25, 37.27], [3.96, 2.94, 36.65], [1.47, 3.73, 36.65], [2.15, 1.51, 35.56], [4.65, 0.83, 35.56], [2.83, 3.73, 34.46], [0.33, 2.94, 34.46], [1.93, 2.24, 33.85], [4.42, 0.08, 33.83], [1.05, 0.76, 33.23], [3.53, 1.56, 33.24], [4.21, 3.63, 32.17], [1.73, 3.01, 32.16], [4.92, 1.54, 31.03], [2.44, 0.78, 31.09], [3.98, 0.12, 30.32], [1.55, 2.27, 30.46], [3.2, 2.9, 29.77], [0.66, 3.75, 29.88], [1.36, 1.48, 28.82], [3.9, 0.58, 28.54]], "relaxed_positions_A": [[2.7, 7.81, 6.89], [1.85, 5.0, 7.08], [1.76, 6.74, 7.9], [4.89, 0.91, 8.68], [0.61, 11.08, 8.26], [4.02, 9.76, 8.65], [1.32, 3.37, 8.3], [0.52, 7.92, 8.8], [0.31, 5.02, 9.21], [0.98, 12.61, 9.37], [2.84, 6.51, 9.43], [2.35, 0.94, 9.51], [2.9, 3.64, 9.67], [2.86, 11.16, 10.02], [3.86, 5.18, 10.42], [0.18, 12.51, 11.04], [4.7, 9.6, 10.74], [1.15, 8.13, 11.13], [3.66, 1.55, 10.97], [4.57, 6.67, 11.48], [4.83, 3.9, 11.61], [3.67, 11.02, 11.85], [2.43, 5.12, 11.99], [2.91, 12.76, 12.29], [2.01, 2.26, 12.36], [2.46, 9.81, 12.59], [1.24, 3.97, 12.87], [0.02, 11.03, 13.22], [0.42, 8.29, 13.29], [3.86, 6.84, 13.64], [1.37, 0.35, 13.64], [0.42, 5.38, 13.99], [0.02, 2.64, 14.07], [1.24, 9.71, 14.41], [2.47, 3.84, 14.65], [2.07, 11.46, 14.83], [2.91, 0.97, 15.0], [2.51, 8.59, 15.18], [3.73, 2.72, 15.42], [4.96, 9.79, 15.77], [4.56, 7.05, 15.84], [1.12, 5.59, 16.19], [3.61, 12.08, 16.19], [4.56, 4.14, 16.54], [4.96, 1.4, 16.62], [3.73, 8.46, 16.97], [2.51, 2.6, 17.21], [2.91, 10.22, 17.39], [2.07, 12.71, 17.55], [2.47, 7.34, 17.74], [1.24, 1.48, 17.98], [0.02, 8.55, 18.32], [0.42, 5.8, 18.4], [3.86, 4.35, 18.75], [1.37, 10.84, 18.75], [0.42, 2.9, 19.1], [0.02, 0.15, 19.17], [1.24, 7.22, 19.52], [2.47, 1.36, 19.76], [2.07, 8.98, 19.94], [2.91, 11.46, 20.11], [2.51, 6.1, 20.29], [3.73, 0.24, 20.53], [4.96, 7.3, 20.88], [4.56, 4.56, 20.95], [1.12, 3.11, 21.3], [3.61, 9.6, 21.3], [4.56, 1.65, 21.65], [4.96, 11.89, 21.73], [3.71, 6.0, 22.04], [2.51, 0.11, 22.31], [2.94, 7.75, 22.56], [2.12, 10.24, 22.72], [2.5, 4.86, 22.86], [1.27, 11.96, 23.08], [0.06, 6.07, 23.37], [0.41, 3.37, 23.43], [3.87, 1.92, 23.78], [1.5, 8.37, 24.09], [0.37, 0.41, 24.15], [4.92, 10.68, 24.34], [1.19, 4.94, 24.55], [2.3, 11.89, 24.98], [2.07, 6.48, 25.06], [2.78, 9.21, 25.55], [2.39, 3.51, 25.31], [3.76, 10.82, 25.74], [4.91, 4.83, 25.96], [4.65, 2.19, 25.92], [1.01, 0.5, 26.28], [4.55, 7.31, 27.45], [4.16, 12.55, 26.78], [4.83, 10.02, 27.23], [3.59, 3.6, 26.75], [2.48, 4.99, 27.54], [2.93, 2.18, 27.96], [3.61, 8.09, 41.15], [1.12, 7.23, 41.15], [2.76, 6.53, 40.8], [0.28, 4.46, 40.8], [1.86, 5.1, 40.16], [4.34, 5.89, 40.15], [0.05, 8.02, 39.02], [2.54, 7.3, 39.02], [0.73, 5.9, 37.94], [3.22, 5.1, 37.93], [4.82, 4.42, 37.32], [2.33, 6.58, 37.32], [3.93, 7.27, 36.69], [1.44, 8.06, 36.69], [2.12, 5.84, 35.61], [4.61, 5.16, 35.61], [2.8, 8.06, 34.51], [0.3, 7.27, 34.5], [1.91, 6.59, 33.89], [4.4, 4.42, 33.89], [1.02, 5.11, 33.28], [3.52, 5.9, 33.29], [4.19, 8.02, 32.16], [1.71, 7.34, 32.17], [4.9, 5.91, 31.09], [2.43, 5.14, 31.13], [4.02, 4.39, 30.53], [1.5, 6.59, 30.44], [3.09, 7.33, 29.84], [0.59, 8.08, 29.83], [1.36, 5.88, 28.76], [3.79, 5.16, 28.88], [3.61, 12.42, 41.15], [1.12, 11.55, 41.15], [2.76, 10.86, 40.8], [0.28, 8.79, 40.8], [1.86, 9.43, 40.16], [4.34, 10.22, 40.15], [0.05, 12.35, 39.02], [2.54, 11.63, 39.02], [0.73, 10.23, 37.94], [3.22, 9.42, 37.93], [4.82, 8.75, 37.32], [2.33, 10.91, 37.32], [3.93, 11.59, 36.69], [1.44, 12.39, 36.69], [2.12, 10.17, 35.61], [4.61, 9.49, 35.61], [2.8, 12.38, 34.51], [0.3, 11.6, 34.5], [1.9, 10.93, 33.86], [4.4, 8.75, 33.88], [1.02, 9.44, 33.27], [3.51, 10.23, 33.28], [4.21, 12.34, 32.13], [1.73, 11.64, 32.13], [4.91, 10.23, 31.11], [2.38, 9.45, 31.08], [3.97, 8.82, 30.44], [1.48, 10.84, 30.29], [3.09, 11.58, 29.85], [0.63, 12.38, 29.88], [1.21, 10.24, 28.6], [3.76, 9.5, 28.75], [3.61, 3.77, 41.15], [1.12, 2.9, 41.15], [2.76, 2.2, 40.8], [0.28, 0.14, 40.8], [1.86, 0.77, 40.16], [4.34, 1.56, 40.15], [0.05, 3.69, 39.02], [2.54, 2.98, 39.02], [0.73, 1.57, 37.94], [3.22, 0.77, 37.93], [4.82, 0.09, 37.32], [2.33, 2.25, 37.32], [3.93, 2.94, 36.69], [1.44, 3.73, 36.69], [2.12, 1.52, 35.61], [4.61, 0.83, 35.61], [2.8, 3.73, 34.51], [0.3, 2.94, 34.5], [1.91, 2.25, 33.89], [4.4, 0.07, 33.87], [1.02, 0.77, 33.27], [3.51, 1.55, 33.27], [4.2, 3.63, 32.2], [1.74, 3.01, 32.18], [4.92, 1.54, 31.05], [2.44, 0.79, 31.12], [3.98, 0.12, 30.34], [1.53, 2.26, 30.47], [3.19, 2.91, 29.83], [0.67, 3.78, 29.93], [1.4, 1.45, 28.84], [3.95, 0.57, 28.56]], "largest_force_eV_per_A": 0.029}, "notes_on_the_results": {"known_limit": "Against measurements of liquid metals on crystals with a gap, this method's works of separation did worse than predicting no change. They are those of ideal, clean faces, and can be many times the measured ones, above all on diamond, SiC and nitrides. BiNbO₄'s gap here, which adds spin–orbit shifts from r²SCAN in VASP to HSE06's edges at a set of k-points, is probably wider than HSE06's own. ", "warnings": ["BiNbO₄'s bare levels, and so the dipole, are those of its partly filled plane, and may be far from a real surface's. So may the line-up, where the crystals hardly bond.", "The joined cell has rearranged, moving an atom of Bi in BiNbO₄ by 1.4 Å, and another search could end elsewhere.", "The crystals have begun to react or mix, and the values include that. These atoms have lost at least half of their shortest bonds to their own crystal, and are bonded to the other: 1 Bi of BiNbO₄ (from O to Ni).", "Alone, the slab of BiNbO₄ has rearranged, moving an atom of O by 1.7 Å. Its bare levels are that slab's, and the work is measured against it."]}, "run_times": ["structure search with the learned potential PET-MAD and D3 (192 atoms): 622 s on 16 vCPUs (Intel Xeon).", "r²SCAN+rVV10 potentials and edges of a bulk crystal in our DFT code (24 atoms): 6 s on 16 vCPUs (AMD EPYC).", "HSE06 band edges of a bulk crystal in our DFT code (24 atoms): 8 s on 60 vCPUs (AMD EPYC).", "r²SCAN+rVV10 relaxation of a slab in our DFT code, 7 runs (96 to 192 atoms): 88 to 2,680 s each on 16 vCPUs (AMD EPYC, Intel Xeon).", "r²SCAN+rVV10 single point of a slab in our DFT code, 3 runs (192 atoms): 598 to 1,256 s each on 60 vCPUs (Intel Xeon).", "r²SCAN+rVV10 single point of a slab in our DFT code, 4 runs (96 atoms): 186 to 450 s each on 16 vCPUs (Intel Xeon)."]}